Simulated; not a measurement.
{"series": "Pairs of Bi on a site of Si with a defect between the sites in silicon, at the charge +2", "what_changes": "the partner", "about": "These values are gathered from the members' own records, and the series may have further members that aren't given here. A pair of members is compared in the methods that have both. The methods disagree on it if two put it in opposite orders, each by more than any stated margin, and it's otherwise too close to tell if one is within that margin. Signs are counted likewise. A percentage is null where the mean size is within the margin. Agreement between methods doesn't show that they're right.", "quantities": [{"quantity": "the relaxation volume with the Fermi level tied to the conduction band's edge, in Å³", "methods_and_checks": ["Plane-wave PAW DFT, from supercells' stresses, with each method on its own lattice. Against measurements, and as a share of their mean size, HSE06 missed the volumes of 12 dopants in Si, Ge, GaAs and diamond by 20% on average, the pressure shifts of 16 levels in Si, Ge, GaAs and InP by 19%, and the traceless dipoles of 6 defects in Si and diamond by 26%, with every clear sign right. Most of those levels' shifts are largely the band's own. No other host was checked, and so no oxide or nitride."], "members": [{"member": "an interstitial F", "note": "In the search this pair lay above its separated parts at every Fermi level, so it isn't bound, and would last only while they can't move.", "HSE06": 23.4, "DD-r²SCAN": 23.6, "r²SCAN": 23.9}, {"member": "an interstitial N", "HSE06": 16.6, "DD-r²SCAN": 17.1, "r²SCAN": 17.3}], "agreement": {"margin": 0.7, "all methods": {"on_each_member's_sign": {"agree": 2, "disagree": 0}, "on_each_pair's_order": {"agree": 1, "disagree": 0}}, "DD-r²SCAN against HSE06": {"on_each_member's_sign": {"agree": 2, "disagree": 0}, "on_each_pair's_order": {"agree": 1, "disagree": 0}, "mean_difference": 0.35, "mean_absolute_difference_as_percent_of_the_mean_size": 1.8, "mean_absolute_difference_in_changes_between_members_as_percent_of_their_mean_size": 4.4}, "r²SCAN against HSE06": {"on_each_member's_sign": {"agree": 2, "disagree": 0}, "on_each_pair's_order": {"agree": 1, "disagree": 0}, "mean_difference": 0.6, "mean_absolute_difference_as_percent_of_the_mean_size": 3.0, "mean_absolute_difference_in_changes_between_members_as_percent_of_their_mean_size": 2.9}}}]}